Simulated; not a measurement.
{"property": "structure and energy of a dislocation's core", "host": "CdTe", "host_structure": "zinc-blende", "dislocation": "30° Shockley partial", "burgers_vector": "1/6⟨112⟩, 2.68 Å long", "line": "⟨110⟩", "glide_plane": "{111}", "form": "Cd core: glide set, unreconstructed; Te core: another bonding, which relaxed from the start 'glide set, with its core atoms paired along the line'", "series": "The 30° Shockley partial by host and by form, and the dislocations of CdTe.", "cell": "A periodic cell of 288 atoms, 9.3 Å long along the line, has two straight dislocations of opposite sign, joined by a ribbon of intrinsic stacking fault. Each lies 22 Å from the nearest other, and the cell was strained to cancel its mean stress, except along the line. The two cores are chemically unlike, and can carry opposite charges, which shifts each one's electrostatic potential.", "method": "Plane-wave PAW DFT, at 0 K, with no vibrations or spin–orbit coupling. Every run has a cutoff of 330 eV (the middle of its fade, and below the program's default for many elements), with the DFT code's larger frozen core for Cd and Te, and Gaussian smearing of 0.01 eV. r²SCAN relaxed the structures, at its own lattice. The values in HSE06 and a dielectric-dependent r²SCAN hybrid (13.3% exact exchange, which is 1/ε∞ in r²SCAN) are single points on those. Each supercell's energy follows the DFT code's search for lower electronic states, magnetic ones included. Forces are under 0.005 eV/Å on a 1×1×2 k-mesh that is shifted by a quarter step. The final energies and bands are on Γ-centred meshes, of 1×1×6 in r²SCAN, and 1×1×4 in HSE06 and the dielectric-dependent r²SCAN hybrid.", "search": "Classical potentials, fitted to other crystals of this sort or to this one, relaxed 693 starts from elasticity, some after heating. DFT relaxed 3 of their low or well-known forms. The learned potential PET-MAD then relaxed 320 random leaps from the lowest, and DFT relaxed 2 of its other forms. Only neutral, stoichiometric cells of this period were tried.", "definition": "Energies are for each Å of one dislocation, as the mean of the two. The excess is over the same atoms in the perfect crystal, and depends on this cell. The core's energy is that less the array's anisotropic elastic energy and the fault's, such that a lone dipole of width d along x has 2 E_core + 2 K ln(d/b) + γd. So it depends on the choice of b as the core's radius. The excess volume is the cell's over the crystal's for the same atoms, at the crystal's length along the line. Forms are compared by the core's energy, with r²SCAN's elastic and fault energies in every method.", "known_errors": "This kind of calculation missed its check against measurements. Only 4 of 11 HSE06 level depths were within a factor of 1.5 (median error 61%), and those of partials in CdTe, ZnSe and GaN, which charge each other in these cells, were 680–850% too deep. r²SCAN matched 9 of 11 imaged forms, no better than guessing, missing AlN's edge and GaN's mixed core. Two spacings in CdTe were 1% and 11% too wide. Energies and bond lengths are unchecked. For the lowest forms of 12 partials and Lomer dislocations, a cell with 1.8 times the atoms changed the core's energy by 0.005 eV/Å (2%) on average, and the array's HSE06 gap by 0.05 eV (5%). Split and metallic cores can change several times as much. In 19 random cases, twice as many leaps from another seed found a lower form twice, by up to 0.015 eV/Å (4%), and once missed the first search's, by 0.07 eV/Å (12%). In 58 tests of r²SCAN, PBEsol and RPBE on small cells, these settings gave forces within 0.5% of those at 600 eV with the default cores.", "excess_energy_eV_per_ang": {"r²SCAN": 0.202, "HSE06": 0.206, "dielectric-dependent r²SCAN hybrid": 0.211}, "in_r²SCAN": {"core_energy_eV_per_ang": 0.098, "elastic_energy_eV_per_ang": 0.097, "prefactor_K_eV_per_ang": 0.054, "fault_energy_mJ_per_m2": 9, "excess_volume_ang3_per_ang": 1.3, "crystal": {"lattice_ang": {"a": 6.558}, "stiffness_GPa": {"C11": 52, "C12": 35, "C44": 20}}}, "forms": {"energy_over_r²SCAN's_lowest_form_eV_per_ang": {"Cd core: glide set, unreconstructed; Te core: another bonding, which relaxed from the start 'glide set, with its core atoms paired along the line'": {"r²SCAN": 0.0, "HSE06": 0.0, "dielectric-dependent r²SCAN hybrid": 0.0}, "glide set, unreconstructed": {"r²SCAN": 0.002, "HSE06": 0.002, "dielectric-dependent r²SCAN hybrid": 0.002}, "shuffle set, without the glide set's core column": {"r²SCAN": 0.251, "HSE06": 0.247, "dielectric-dependent r²SCAN hybrid": 0.262}}, "agreement": "No method puts another form more than 0.005 eV/Å below r²SCAN's lowest."}, "Kohn_Sham_levels": {"about": "In eV above the perfect crystal's valence edge, as the potential at the atoms farthest from the cores places it, and at the mesh's k-points. They include the shifts from the array's strain and its fault. Where has_gap is false, bands overlap or are partly filled. bands has up to four filled and four empty ones that reach into the gap (in a magnetic cell each is one spin's), each as its lowest and highest level, its filling, and at its end nearest mid-gap its shares within 2.3 bonds of the Cd core and the Te core (where an even spread gives 0.12).", "r²SCAN": {"crystal's_gap": 1.17, "highest_filled_level": 0.36, "lowest_empty_level": 1.12, "has_gap": true}, "HSE06": {"crystal's_gap": 1.52, "highest_filled_level": 0.38, "lowest_empty_level": 1.46, "has_gap": true, "bands": [[-0.04, 0.09, 1.0, 0.02, 0.45], [-0.02, 0.16, 1.0, 0.0, 0.66], [0.04, 0.3, 1.0, 0.0, 0.85], [0.25, 0.38, 1.0, 0.0, 0.81], [1.46, 2.62, 0.0, 0.07]]}, "dielectric-dependent r²SCAN hybrid": {"crystal's_gap": 1.82, "highest_filled_level": 0.39, "lowest_empty_level": 1.75, "has_gap": true}}, "structure_in_r²SCAN": {"about": "z is along the line, and y normal to {111}. The atoms nearest to a core are given as element, x, y and z in Å from its middle, and Löwdin charge in e (less the cell's mean). Atoms count as bonded within 1.2 times the crystal's bond, and like ones that share no unlike neighbour within 1.22 times their covalent radii's sum and 1.4 bonds (1.5 if both lack a neighbour). A core is named after the element of most of its oddly bonded atoms.", "cell_ang": [[24.86, -22.72, 1.08], [23.44, 22.72, -1.35], [0.0, 0.0, 9.27]], "Cd core": {"period_ang": 4.64, "in_9.27_ang_of_line": {"rings_of_3_4_5_or_7_atoms": {}, "atoms_without_their_four_usual_neighbours": {"Cd bonded to 3 Te": 2}}, "shortest_and_longest_bonds_ang": {"Cd–Te": [2.75, 2.91]}, "least_and_greatest_bond_angle_deg": [93, 125], "least_and_greatest_Voronoi_volume_percent_over_the_crystal's": [-2.0, 15.5], "atoms": ["Cd 0.02 0.13 6.47 1.02", "Cd 0.02 0.13 1.83 1.02", "Te -2.35 -1.13 7.10 -1.08", "Te -2.35 -1.13 2.47 -1.08", "Te 2.37 -1.13 1.18 -1.08", "Te 2.37 -1.13 5.81 -1.08", "Te 0.04 2.89 6.54 -1.09", "Te 0.04 2.89 1.91 -1.09", "Cd -3.73 -0.11 0.14 1.08", "Cd -3.73 -0.11 4.77 1.08", "Cd 3.76 -0.11 8.14 1.08", "Cd 3.76 -0.11 3.50 1.08", "Cd -1.36 3.79 4.24 1.08", "Cd -1.36 3.79 8.87 1.08", "Cd -2.03 -4.00 2.75 1.08", "Cd -2.03 -4.00 7.39 1.08", "Cd 2.11 -4.01 0.87 1.08", "Cd 2.11 -4.01 5.51 1.08", "Cd 2.74 3.75 1.59 1.09", "Cd 2.74 3.75 6.23 1.09", "Te -3.93 2.69 4.46 -1.08", "Te -3.93 2.69 9.10 -1.08", "Te 3.97 2.69 8.53 -1.08", "Te 3.97 2.69 3.89 -1.08", "Te -0.60 -4.84 0.47 -1.07", "Te -0.60 -4.84 5.11 -1.07"]}, "Te core": {"period_ang": 9.27, "in_9.27_ang_of_line": {"rings_of_3_4_5_or_7_atoms": {"4": 1}, "atoms_without_their_four_usual_neighbours": {"Te bonded to 3 Cd": 2}}, "shortest_and_longest_bonds_ang": {"Cd–Te": [2.76, 2.94]}, "least_and_greatest_bond_angle_deg": [84, 134], "least_and_greatest_Voronoi_volume_percent_over_the_crystal's": [-3.4, 6.8], "atoms": ["Cd 0.32 0.43 1.99 1.06", "Cd -0.78 0.42 5.83 1.06", "Te 1.59 -0.43 8.96 -1.00", "Te 1.63 -0.38 4.50 -1.09", "Te -2.05 -0.37 8.16 -1.01", "Te -2.09 -0.35 3.33 -1.09", "Te -0.24 3.29 6.18 -1.07", "Te -0.16 3.30 1.62 -1.07", "Cd 1.77 -3.12 0.34 1.08", "Cd 1.75 -3.16 4.95 1.08", "Cd -2.19 -3.10 7.67 1.08", "Cd -2.15 -3.16 3.04 1.08", "Cd 4.17 0.50 9.22 1.07", "Te -0.88 -4.16 0.69 -1.10", "Te -0.88 -4.16 5.35 -1.09", "Cd 4.25 0.59 4.58 1.08", "Cd -1.58 4.15 8.52 1.08", "Cd -1.56 4.30 3.86 1.08", "Cd -4.63 0.55 7.90 1.07", "Cd -4.70 0.66 3.26 1.09", "Cd 2.47 4.19 6.44 1.08", "Cd 2.50 4.29 1.78 1.08", "Te 3.92 3.35 8.79 -1.08", "Te 3.08 -4.15 7.26 -1.08", "Te 3.09 -4.16 2.63 -1.08", "Te 3.93 3.40 4.15 -1.08"]}}, "run_times": ["r²SCAN relaxations of a clean dipole's atoms and cell, in the DFT code, 3 runs (288 atoms): 46 to 78 s each on one H200.", "r²SCAN single point of a clean dipole, with a search for lower electronic states, in the DFT code (288 atoms): 40 s on one H200.", "HSE06 single point of a clean dipole, with a search for lower electronic states, in the DFT code (288 atoms): 68 s on one H100.", "dielectric-dependent r²SCAN hybrid single point of a clean dipole, with a search for lower electronic states, in the DFT code (288 atoms): 96 s on one H200.", "r²SCAN relaxations of the stacking fault alone, in the DFT code (12 atoms): 105 s on 8 vCPUs (AMD EPYC).", "a search for other forms of the cores, with the learned potential PET-MAD, 2 runs (288 atoms): 538 to 735 s each on 16 vCPUs (AMD EPYC).", "r²SCAN single point of the perfect supercell, with a search for lower electronic states, in the DFT code (288 atoms): 30 s on one H200.", "HSE06 single point of the perfect supercell, with a search for lower electronic states, in the DFT code (288 atoms): 41 s on one H200.", "dielectric-dependent r²SCAN hybrid single point of the perfect supercell, with a search for lower electronic states, in the DFT code (288 atoms): 60 s on one H200."]}